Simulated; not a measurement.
{"material": "I4₁/amd YSi₂(103) on Ibam SiSe₂(100)", "family": "metals on semiconductors and insulators", "design": {"substrate": "SiSe2", "film": "YSi2", "fit": 1}, "method": "One abrupt interface between two stoichiometric slabs in vacuum, at 0 K, with the film strained to the substrate. Each crystal was relaxed beforehand in r²SCAN+rVV10 in VASP. The learned potential PET-MAD ranked its faces and endings, and with D3 chose the arrangement, and but for a ferromagnet set the film's thinning and inner displacements and each slab's far face, which DFT holds as they are. r²SCAN+rVV10 in our DFT code (PAW, 480 eV, dipole correction) relaxed up to 6 Å on each side of the interface, and the same atoms of each slab alone, for up to three pairs of endings. The values are those of the pair with the highest work of separation less what its two cuts cost in the potential. Band edges are those of the unstrained bulk crystals in HSE06, plus any spin–orbit shift from r²SCAN in VASP, lined up by the atoms' potentials in each slab's middle, and followed to the interface along any field there.", "check_against_measurements": {"summary": "The barriers were compared with published measurements on 249 pairs, whatever face was measured and with a pair's two barriers related by its measured gap, and were 0.45 eV off for electrons and 0.53 for holes (root mean square), with the largest misses on wide gaps. Their differences between two substrates under one metal beat predicting none, though for electrons only narrowly without the gaps of over 5 eV, but those between two metals on one substrate didn't: they were 0.44 eV off against 0.38, though 70% of those measured at 0.2 eV or more had the right sign. The works were compared with those of 62 pairs, mostly from liquid drops on ceramics or glass and then raised by 28% (the median by which the solid metals' calculated surface energies exceed their liquids' measured surface tensions), and were 0.76 J/m² too high on average, most of all on nitrides, SiC and diamond, and their differences were worse than predicting none (1.04 against 0.54 J/m²). The dipole is unchecked. Where two metals' barriers were calculated to differ by 0.65 eV or more, the measured difference was typically a third of that, so a ranking of metals is the calculation's, and may not hold in real contacts. The 25 electron barriers that were calculated at 0.6 eV or less, with 1.5 eV or more for holes, were 0.5 eV too low on average. About a fifth of the library was added after this comparison: most of its magnets, ordered alloys and semimetals, every crystal of over 24 atoms, and those with Pr, Nd or a noble gas. Eleven electron barriers with those metals, seven of them Cr's, were then 0.77 eV off, or 0.43 without Cr on BN, which was 2.2 eV too low. Three more were stopped unfinished.", "properties": {"electron barrier": {"bar": "missed, with an error in a change of substrate of 0.63 eV, against a bar of 0.40 and 1.31 for predicting no change", "least_change_taken_as_resolved": "0.65 eV"}, "hole barrier": {"bar": "missed, with an error in a change of substrate of 0.80 eV, against a bar of 0.40 and 1.71 for predicting no change", "least_change_taken_as_resolved": "0.8 eV"}}, "failed": {"a barrier's change between two metals on one substrate": "an error of 0.44 eV, against a bar of 0.40 and 0.38 for predicting no change", "work of separation": "an error in a change of 1.04 J/m², against a bar of 0.45 and 0.54 for predicting no change"}}, "known_limit": "Against measurements of liquid metals on crystals with a gap, this method's works of separation did worse than predicting no change. They are those of ideal, clean faces, and can be many times the measured ones, above all on diamond, SiC and nitrides. Our DFT code often warns that a k-mesh, which is shifted off Γ, lacks the crystal's symmetry. For 107 bulk crystals with that warning, the HSE06 gaps were within 0.1 eV of VASP's. Its effect on the slabs is untested.", "warnings": ["Nothing tests whether the two crystals would react, or whether this interface could be grown. Other faces, endings or oxygen contents can give very different values."], "substrate": {"formula": "SiSe2", "space_group": "Ibam", "lattice_lengths_A": [6.008, 9.642, 5.851], "face": "(100)", "cells_in_the_ending": 1, "outer_planes_before_relaxing": "Se₂, Si₂ at 1.3 Å, Se₂ at 2.6 Å", "hse06_gap_eV": 2.66, "spin_orbit_coupling_included": true, "bare_ionisation_energy_eV": 6.21, "bare_electron_affinity_eV": 3.55}, "film": {"formula": "YSi2", "space_group": "I4_1/amd", "lattice_lengths_A": [3.953, 3.953, 14.593], "face": "(103)", "cells_in_the_ending": 1, "outer_planes_before_relaxing": "Si, YSi at 0.8 Å, YSi at 1.6 Å, Si at 2.3 Å", "bare_work_function_eV": 4.31}, "fit": "3 cells of YSi₂(103) on 2 of SiSe₂(100), with [33-1] along [01-1], in 112.8 Å² and 144 atoms; the film is strained by +2.5% and −1.3% in the plane and −0.2% along its normal", "values": {"electron_barrier_eV": 0.44, "hole_barrier_eV": 2.21, "work_of_separation_J_per_m2": 0.28, "shortest_distance_across_A": 3.06, "interface_dipole_eV": 0.31}, "standard_errors": {}, "definitions": {"electron_barrier_eV": "The substrate's conduction edge less the Fermi level.", "hole_barrier_eV": "The Fermi level less the substrate's valence edge.", "work_of_separation_J_per_m2": "The energy to part the interface into two relaxed slabs, with the film still strained.", "shortest_distance_across_A": "The shortest distance between an atom of the substrate and one of the film.", "interface_dipole_eV": "How far joining raises the film's levels against the substrate's, from where a common vacuum level puts them."}, "search": ["the learned potential PET-MAD, with D3's dispersion, relaxed 32 placings, and has a work of separation of 0.36 J/m² for this one", "SiSe₂ ends, before relaxing and in one cell of its face, in Se₂, Si₂ at 1.3 Å, Se₂ at 2.6 Å", "YSi₂ ends, before relaxing and in one cell of its face, in Si, YSi at 0.8 Å, YSi at 1.6 Å, Si at 2.3 Å"], "other_endings": [], "bonding": "shortest distance across 3.06 Å (Y–Se, the film's atom first); contacts within 1.17 times their covalent radii and 0.7 Å of both atoms' shortest: Y–Se 2.7 per nm² at 3.06–3.10 Å", "structure": {"cell_A": [[5.851, 9.642, 0.0], [-5.851, 9.642, 0.0], [0.0, 0.0, 44.8]], "symbols": "Se Se Si Si Se Se Se Se Si Si Se Se Se Se Si Si Se Se Se Se Si Si Se Se Se Se Si Si Se Se Se Se Si Si Se Se Se Se Si Si Se Se Se Se Si Si Se Se Se Se Si Si Se Se Se Se Si Si Se Se Se Se Si Si Se Se Se Se Si Si Se Se Si Si Y Y Si Si Si Si Y Y Si Si Si Si Y Y Si Si Si Si Y Y Si Si Si Si Y Y Si Si Si Si Y Y Si Si Si Si Y Y Si Si Si Si Y Y Si Si Si Si Y Y Si Si Si Si Y Y Si Si Si Si Y Y Si Si Si Si Y Y Si Si", "substrate_atoms": 72, "positions_from_the_learned_potential_A": [[0.01, 13.26, 6.8], [2.93, 6.03, 6.82], [-1.45, 14.46, 8.08], [1.47, 4.81, 8.08], [0.01, 15.67, 9.34], [-2.91, 13.22, 9.32], [2.92, 8.45, 9.87], [-0.0, 10.83, 9.87], [-4.39, 9.64, 11.16], [-1.46, 9.64, 11.16], [-2.93, 10.84, 12.43], [0.0, 8.45, 12.43], [-0.0, 3.62, 12.87], [2.93, 6.02, 12.87], [-1.46, 14.46, 14.16], [1.46, 4.82, 14.16], [0.0, 6.02, 15.44], [-2.93, 13.27, 15.44], [2.93, 8.45, 15.88], [-0.0, 1.2, 15.88], [-4.39, 9.64, 17.16], [-1.46, 9.64, 17.16], [-2.93, 10.84, 18.44], [0.0, 8.45, 18.44], [-0.0, 3.62, 18.88], [2.93, 6.02, 18.88], [-1.46, 14.46, 20.15], [1.46, 4.82, 20.15], [0.0, 5.99, 21.46], [-2.92, 13.29, 21.45], [2.65, 8.5, 22.01], [-0.0, 0.96, 21.62], [-4.41, 9.54, 23.02], [-1.49, 9.94, 23.37], [-3.26, 10.98, 24.44], [-0.0, 8.88, 24.82], [0.01, 3.61, 6.8], [-2.92, 6.03, 6.82], [-1.45, 4.81, 8.08], [1.47, 14.45, 8.08], [0.01, 6.03, 9.34], [2.94, 13.22, 9.32], [-2.93, 8.45, 9.87], [-0.0, 1.19, 9.87], [1.46, 9.64, 11.16], [4.39, 9.64, 11.16], [2.93, 10.84, 12.43], [0.0, 18.09, 12.43], [0.0, 13.27, 12.87], [-2.93, 6.02, 12.87], [-1.46, 4.82, 14.16], [1.46, 14.46, 14.16], [-0.0, 15.66, 15.44], [2.93, 13.27, 15.44], [-2.93, 8.45, 15.88], [-0.0, 10.84, 15.88], [1.46, 9.64, 17.16], [4.39, 9.64, 17.16], [2.93, 10.84, 18.44], [0.0, 18.09, 18.44], [-0.0, 13.27, 18.88], [-2.93, 6.02, 18.88], [-1.46, 4.82, 20.15], [1.46, 14.46, 20.15], [0.0, 15.65, 21.44], [2.92, 13.29, 21.46], [-2.64, 8.52, 22.0], [0.01, 11.28, 22.28], [1.49, 9.92, 23.38], [4.42, 9.53, 23.02], [3.26, 10.97, 24.44], [0.01, 17.93, 24.3], [-1.94, 4.13, 38.0], [3.92, 9.59, 37.41], [0.01, 6.24, 37.17], [0.01, 2.22, 36.55], [0.02, 18.18, 36.64], [-1.94, 4.49, 35.73], [-1.93, 6.8, 35.0], [3.92, 12.34, 34.22], [3.92, 9.08, 34.24], [0.02, 4.92, 33.44], [0.02, 1.64, 33.49], [-1.93, 7.21, 32.73], [0.02, 19.11, 31.99], [-1.93, 5.4, 31.19], [3.92, 11.72, 31.23], [0.02, 7.63, 30.5], [0.01, 4.28, 30.49], [0.01, 0.25, 29.69], [0.02, 2.52, 28.92], [-1.93, 8.15, 28.06], [-1.95, 4.78, 28.15], [3.87, 10.45, 27.36], [0.02, 6.96, 27.52], [0.01, 2.94, 26.66], [1.96, 4.13, 38.0], [-3.88, 9.59, 37.41], [-1.94, 15.89, 37.17], [-1.94, 11.86, 36.55], [-1.93, 8.54, 36.64], [1.96, 4.49, 35.73], [1.97, 6.8, 35.0], [-3.88, 12.34, 34.22], [-3.88, 9.08, 34.24], [-1.94, 14.56, 33.44], [-1.93, 11.29, 33.49], [1.97, 7.21, 32.73], [-1.93, 9.46, 31.99], [1.96, 5.4, 31.19], [-3.89, 11.72, 31.23], [3.92, 7.62, 30.46], [-1.94, 13.96, 30.5], [-1.95, 9.88, 29.7], [-1.92, 12.18, 28.97], [1.96, 8.15, 28.05], [1.98, 4.78, 28.16], [-3.85, 10.45, 27.36], [3.92, 7.09, 27.31], [-1.83, 12.63, 26.73], [0.01, 13.77, 38.0], [0.02, 9.59, 37.41], [1.97, 15.89, 37.17], [1.96, 11.86, 36.55], [1.97, 8.54, 36.64], [0.01, 14.13, 35.73], [0.02, 16.44, 35.0], [0.02, 12.34, 34.22], [0.02, 9.08, 34.24], [1.97, 14.56, 33.44], [1.97, 11.29, 33.49], [0.02, 16.85, 32.73], [1.97, 9.46, 31.99], [0.02, 15.04, 31.21], [0.02, 11.72, 31.25], [-3.89, 7.62, 30.46], [1.97, 13.96, 30.5], [1.97, 9.88, 29.7], [1.95, 12.18, 28.97], [0.02, 17.81, 28.08], [0.01, 14.53, 28.21], [0.01, 10.4, 27.45], [-3.88, 7.09, 27.31], [1.86, 12.63, 26.73]], "relaxed_positions_A": [[0.01, 13.26, 6.8], [2.93, 6.03, 6.82], [-1.45, 14.46, 8.08], [1.47, 4.81, 8.08], [0.01, 15.67, 9.34], [-2.91, 13.22, 9.32], [2.92, 8.45, 9.87], [-0.0, 10.83, 9.87], [-4.39, 9.64, 11.16], [-1.46, 9.64, 11.16], [-2.93, 10.84, 12.43], [0.0, 8.45, 12.43], [0.0, 3.62, 12.87], [2.93, 6.02, 12.87], [-1.46, 14.46, 14.16], [1.46, 4.82, 14.16], [0.0, 6.02, 15.44], [-2.93, 13.27, 15.44], [2.93, 8.45, 15.88], [0.0, 1.2, 15.88], [-4.39, 9.64, 17.16], [-1.46, 9.64, 17.16], [-2.93, 10.84, 18.44], [0.0, 8.45, 18.44], [0.0, 3.62, 18.88], [2.93, 6.02, 18.88], [-1.46, 14.46, 20.16], [1.46, 4.82, 20.17], [0.0, 6.0, 21.46], [-2.92, 13.28, 21.46], [2.65, 8.54, 22.01], [0.0, 0.99, 21.65], [-4.41, 9.54, 23.05], [-1.48, 9.94, 23.41], [-3.26, 10.97, 24.48], [0.0, 8.84, 24.8], [0.01, 3.61, 6.8], [-2.92, 6.03, 6.82], [-1.45, 4.81, 8.08], [1.47, 14.45, 8.08], [0.01, 6.03, 9.34], [2.94, 13.22, 9.32], [-2.93, 8.45, 9.87], [-0.0, 1.19, 9.87], [1.46, 9.64, 11.16], [4.39, 9.64, 11.16], [2.93, 10.84, 12.43], [0.0, 18.09, 12.43], [0.0, 13.27, 12.87], [-2.93, 6.02, 12.87], [-1.46, 4.82, 14.16], [1.46, 14.46, 14.16], [0.0, 15.66, 15.44], [2.93, 13.27, 15.44], [-2.93, 8.45, 15.88], [0.0, 10.84, 15.88], [1.46, 9.64, 17.16], [4.39, 9.64, 17.16], [2.93, 10.84, 18.44], [0.0, 18.09, 18.44], [0.0, 13.27, 18.88], [-2.93, 6.02, 18.88], [-1.46, 4.82, 20.17], [1.46, 14.46, 20.16], [0.0, 15.65, 21.44], [2.92, 13.28, 21.46], [-2.64, 8.55, 22.0], [0.01, 11.3, 22.31], [1.49, 9.94, 23.41], [4.42, 9.54, 23.05], [3.27, 10.97, 24.48], [0.01, 17.9, 24.28], [-1.94, 4.15, 37.98], [3.91, 9.61, 37.39], [0.01, 6.26, 37.15], [0.01, 2.24, 36.54], [0.01, 18.2, 36.62], [-1.94, 4.51, 35.71], [-1.94, 6.82, 34.98], [3.91, 12.36, 34.2], [3.91, 9.1, 34.22], [0.01, 4.94, 33.42], [0.01, 1.66, 33.47], [-1.94, 7.23, 32.71], [0.01, 19.12, 31.97], [-1.93, 5.41, 31.16], [3.91, 11.74, 31.23], [0.01, 7.64, 30.47], [0.01, 4.31, 30.44], [0.01, 0.24, 29.67], [0.01, 2.52, 28.91], [-1.93, 8.14, 27.96], [-1.97, 4.77, 28.15], [3.87, 10.44, 27.44], [0.01, 6.94, 27.52], [0.01, 2.94, 26.67], [1.96, 4.15, 37.98], [-3.89, 9.61, 37.39], [-1.94, 15.9, 37.15], [-1.94, 11.88, 36.54], [-1.94, 8.56, 36.62], [1.96, 4.51, 35.71], [1.96, 6.82, 34.98], [-3.89, 12.36, 34.2], [-3.89, 9.1, 34.22], [-1.94, 14.58, 33.42], [-1.94, 11.3, 33.47], [1.96, 7.23, 32.71], [-1.94, 9.48, 31.97], [1.96, 5.41, 31.16], [-3.89, 11.74, 31.23], [3.91, 7.64, 30.44], [-1.94, 13.98, 30.46], [-1.94, 9.84, 29.66], [-1.91, 12.15, 28.97], [1.96, 8.14, 27.96], [2.0, 4.77, 28.15], [-3.85, 10.45, 27.44], [3.93, 7.1, 27.27], [-1.78, 12.65, 26.75], [0.01, 13.79, 37.98], [0.01, 9.61, 37.39], [1.96, 15.9, 37.15], [1.96, 11.88, 36.54], [1.96, 8.56, 36.62], [0.01, 14.15, 35.71], [0.01, 16.46, 34.98], [0.01, 12.36, 34.2], [0.01, 9.1, 34.22], [1.96, 14.58, 33.42], [1.96, 11.3, 33.47], [0.01, 16.87, 32.71], [1.96, 9.48, 31.97], [0.01, 15.06, 31.19], [0.01, 11.74, 31.26], [-3.89, 7.64, 30.44], [1.96, 13.98, 30.46], [1.96, 9.84, 29.66], [1.94, 12.15, 28.97], [0.01, 17.82, 28.03], [0.01, 14.53, 28.23], [0.01, 10.37, 27.51], [-3.9, 7.1, 27.27], [1.81, 12.65, 26.75]], "largest_force_eV_per_A": 0.018}, "run_times": ["structure search with the learned potential PET-MAD and D3 (144 atoms): 268 s on 16 vCPUs (AMD EPYC).", "r²SCAN+rVV10 potentials and edges of a bulk crystal in our DFT code (6 atoms): 6 s on 16 vCPUs (AMD EPYC).", "HSE06 band edges of a bulk crystal in our DFT code (6 atoms): 11 s on 16 vCPUs (AMD EPYC).", "r²SCAN+rVV10 relaxation of a slab in our DFT code, 3 runs (72 to 144 atoms): 31 to 367 s each on 16 vCPUs (AMD EPYC, Intel Xeon).", "r²SCAN+rVV10 single point of a slab in our DFT code, 3 runs (72 to 144 atoms): 27 to 223 s each on 16 vCPUs (AMD EPYC)."]}